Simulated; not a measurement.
{"material": "P-3m1 AgScSe₂(10-14) on P4/nmm AgLaOS(103)", "family": "junctions of semiconductors and insulators", "design": {"substrate": "AgLaOS", "film": "AgScSe2", "fit": 1}, "method": "One abrupt interface between two stoichiometric slabs in vacuum, at 0 K, with the film strained to the substrate. Indices are on the axes of each space group's standard setting. Each crystal was relaxed beforehand in r²SCAN+rVV10 in VASP. The learned potential PET-MAD ranked its faces and endings, and with D3 chose the arrangement, and but for magnetic metals and some other magnets set the film's thinning and inner displacements and each slab's far face, which DFT holds as they are. r²SCAN+rVV10 in our DFT code (PAW, 480 eV, dipole correction) relaxed up to 6 Å on each side of the interface, and the same atoms of each slab alone, for up to three pairs of endings. The values are those of the pair with the highest work of separation less the cost of its two cuts, which is the potential's less what the bare slabs gain in DFT. Band edges are those of the unstrained bulk crystals in HSE06, plus any spin–orbit shift from r²SCAN in VASP, lined up by the atoms' potentials in each slab's middle, and followed to the interface along any field there.", "check_against_measurements": {"summary": "The valence offsets were compared with published measurements on 103 pairs, whatever face was measured, and the conduction offsets on 40, many of them derived from measured gaps. They were 0.91 and 0.93 eV off (root mean square). Half of the valence offsets were within 0.38 eV, but 19 missed by over 1 eV, and the worst by 3.9 eV. Sorted afterwards, those with a face that is said to be made neutral by a partly filled plane, or with a warning of a field, did no better than predicting no change, and those with a gap of over 6 eV were about 1.2 eV off. The work and the dipole are unchecked. About a fifth of the library was added after this comparison: most of its magnets, ordered alloys and semimetals, every crystal of over 24 atoms, and those with Pr, Nd or a noble gas.", "properties": {"valence offset": {"bar": "missed, with a mean error in a change of 0.92 eV, against a bar of 0.35 and 1.76 for predicting no change", "least_change_taken_as_resolved": "0.95 eV"}, "conduction offset": {"bar": "missed, with a mean error in a change of 0.70 eV, against a bar of 0.35 and 1.42 for predicting no change", "least_change_taken_as_resolved": "0.95 eV"}}}, "warnings": ["Nothing tests how far the two crystals would react in time, or whether this interface could be grown. Other faces, endings or oxygen contents can give very different values."], "caution": "Some of these results are doubtful; see the notes after them.", "substrate": {"formula": "AgLaOS", "space_group": "P4/nmm", "lattice_lengths_A": [4.052, 4.052, 9.009], "face": "(103)", "cells_in_the_ending": 1, "outer_planes_before_relaxing": "Ag, LaOS at 1.3 Å, AgLaOS at 2.3 Å", "on_the_relaxed_bare_face": "each element's outermost atom lies at a depth of 0.0 Å for Ag, 0.8 Å for S, 0.9 Å for O and 1.2 Å for La", "hse06_gap_eV": 2.39, "r2scan_rvv10_gap_without_spin_orbit_coupling_eV": 1.77, "spin_orbit_coupling_included": true, "bare_ionisation_energy_eV": 4.94, "bare_electron_affinity_eV": 2.54}, "film": {"formula": "AgScSe2", "space_group": "P-3m1", "lattice_lengths_A": [3.885, 3.885, 6.591], "face": "(10-14)", "cells_in_the_ending": 1, "outer_planes_before_relaxing": "Se, AgSc at 0.9 Å, Se₂ at 1.6 Å, AgSc at 2.4 Å (the cut goes through a plane of Se₂, and leaves it partly filled, with Se)", "on_the_relaxed_bare_face": "each element's outermost atom lies at a depth of 0.0 Å for Se, 1.0 Å for Ag and 1.0 Å for Sc", "note": "The lattice lengths are the unstrained crystal's, and the bare levels the strained film's.", "hse06_gap_eV": 1.35, "r2scan_rvv10_gap_without_spin_orbit_coupling_eV": 0.91, "spin_orbit_coupling_included": true, "bare_ionisation_energy_eV": 5.23, "bare_electron_affinity_eV": 3.88}, "fit": "1 cell of AgScSe₂(10-14) on 1 of AgLaOS(103), with [1-210] along [010], in 61.3 Å² and 124 atoms; the film is strained by +4.3% and +1.0% in the plane and −2.3% along its normal", "values": {"valence_offset_eV": 0.82, "conduction_offset_eV": -0.22, "work_of_separation_J_per_m2": 1.32, "shortest_distance_across_A": 1.96, "interface_dipole_eV": 1.12, "alignment": "straddling (type I), with the lower conduction edge in AgScSe₂ and the higher valence edge in AgScSe₂"}, "standard_errors": {"work_of_separation_J_per_m2": 0.01, "valence_offset_eV": 0.02, "conduction_offset_eV": 0.02, "interface_dipole_eV": 0.27}, "definitions": {"valence_offset_eV": "The film's valence edge less the substrate's.", "conduction_offset_eV": "The film's conduction edge less the substrate's.", "work_of_separation_J_per_m2": "The energy to part the interface into two relaxed slabs, with the film still strained.", "shortest_distance_across_A": "The shortest distance between an atom of the substrate and one of the film.", "interface_dipole_eV": "How far joining raises the film's levels against the substrate's, from where a common vacuum level puts them.", "standard_errors": "Rough allowances for tied endings, a field in a slab, charge in r²SCAN's bands or a semimetal's gap on the k-mesh. They aren't statistical, and leave out the method's own error."}, "search": ["the learned potential PET-MAD, with D3's dispersion, relaxed 32 placings of 2 pairs of endings, and has a work of separation of 1.36 J/m² for this one", "AgLaOS ends, before relaxing and in one cell of its face, in Ag, LaOS at 1.3 Å, AgLaOS at 2.3 Å", "AgScSe₂ ends, before relaxing and in one cell of its face, in Se, AgSc at 0.9 Å, Se₂ at 1.6 Å, AgSc at 2.4 Å (the cut goes through a plane of Se₂, and leaves it partly filled, with Se)"], "other_endings": ["in the same DFT with AgLaOS ending in AgLaOS, AgLaOS at 1.1 Å, AgLaOS at 2.5 Å, which ranks 0.01 J/m² behind: valence offset +0.79 eV, conduction offset −0.25 eV, dipole +0.58 eV and work of separation 1.29 J/m², with a bare ionisation energy of 5.45 eV for AgLaOS and Sc–O nearest across (its joined cell's furthest atom, of Ag, moved 1.18 Å; less sure, for a rearranged bare slab and the start of a reaction or of mixing)", "another pair of endings ties with the first, in this ranking or in the potential's alone, so its values could have come first"], "bonding": "shortest distance across 1.96 Å (Sc–O, the film's atom first); contacts within 1.17 times their covalent radii and 0.7 Å of both atoms' shortest: Sc–O 1.6 per nm² at 1.96 Å, Se–Ag 3.3 per nm² at 2.65–2.67 Å, Ag–S 3.3 per nm² at 2.65 Å, Ag–Ag 8.2 per nm² at 2.85–3.17 Å, Se–La 4.9 per nm² at 2.97–3.53 Å", "structure": {"cell_A": [[4.052, 0.0, 0.0], [0.0, 15.131, 0.0], [0.0, 0.0, 56.0]], "symbols": "Ag O S La La S Ag O Ag O S La La S Ag O Ag O S La La S Ag O Ag O S La La S Ag O Ag O S La La S Ag O Ag O S La La S Ag O Ag O S La La S Ag O Ag O S La La S O Ag Se Ag Sc Se Se Ag Sc Se Se Ag Sc Se Se Ag Sc Se Se Ag Sc Se Se Ag Sc Se Se Ag Sc Se Se Ag Sc Se Se Ag Sc Se Se Ag Sc Se Se Ag Sc Se Se Ag Sc Se Se Ag Sc Se Se Ag Sc Se Se Ag Sc Se", "substrate_atoms": 64, "positions_from_the_learned_potential_A": [[4.05, 3.94, 7.25], [0.0, 13.35, 8.13], [2.02, 3.0, 8.0], [4.05, 0.51, 8.4], [2.02, 12.59, 9.04], [0.0, 10.13, 9.03], [0.0, 7.53, 9.54], [2.03, 14.96, 9.3], [2.03, 9.24, 10.43], [4.05, 1.5, 10.48], [2.03, 6.32, 10.5], [4.05, 3.9, 10.69], [2.02, 0.78, 11.52], [0.0, 13.4, 11.47], [4.05, 10.76, 11.63], [2.03, 3.13, 11.66], [2.02, 12.34, 12.88], [0.0, 4.78, 12.85], [2.03, 9.69, 13.05], [0.0, 7.15, 13.08], [2.03, 4.06, 13.85], [0.0, 1.52, 13.88], [0.0, 13.98, 14.07], [2.03, 6.42, 14.07], [2.03, 0.48, 15.27], [0.0, 8.05, 15.27], [2.03, 12.95, 15.46], [0.0, 10.41, 15.49], [2.03, 7.31, 16.26], [0.0, 4.77, 16.29], [0.0, 2.11, 16.48], [2.03, 9.67, 16.48], [2.03, 3.74, 17.68], [0.0, 11.3, 17.68], [2.03, 1.07, 17.87], [0.0, 13.66, 17.9], [2.03, 10.57, 18.67], [0.0, 8.03, 18.7], [0.0, 5.36, 18.89], [2.03, 12.93, 18.89], [2.03, 6.99, 20.1], [0.0, 14.56, 20.1], [2.03, 4.33, 20.29], [0.0, 1.79, 20.31], [2.03, 13.82, 21.08], [0.01, 11.32, 20.93], [0.0, 8.7, 21.31], [2.02, 1.04, 21.33], [2.05, 10.57, 22.24], [0.0, 2.66, 22.54], [2.03, 7.54, 22.61], [0.01, 5.01, 22.7], [2.02, 1.92, 23.54], [3.89, 14.58, 23.86], [0.13, 12.1, 23.89], [2.04, 4.31, 23.75], [2.28, 13.25, 25.61], [0.0, 6.01, 24.87], [2.07, 10.74, 24.69], [4.05, 8.43, 24.79], [2.02, 5.31, 25.86], [0.25, 2.69, 26.13], [2.01, 7.74, 26.01], [2.16, 2.03, 27.58], [3.54, 4.39, 48.75], [1.53, 13.7, 47.63], [1.51, 5.8, 47.75], [1.51, 1.18, 47.43], [3.53, 7.63, 47.17], [3.54, 10.06, 46.26], [3.54, 2.82, 46.65], [3.55, 13.04, 46.06], [1.51, 4.4, 45.55], [1.5, 7.38, 45.14], [1.51, 14.98, 45.06], [1.52, 10.23, 44.44], [3.54, 1.39, 44.22], [3.54, 4.31, 43.61], [3.54, 11.86, 43.59], [3.54, 7.17, 43.07], [1.52, 13.53, 42.74], [1.51, 1.26, 42.19], [1.52, 8.82, 42.18], [1.52, 4.11, 41.62], [3.54, 10.48, 41.3], [3.54, 13.34, 40.74], [3.54, 5.77, 40.74], [3.54, 1.06, 40.18], [1.52, 7.42, 39.85], [1.51, 10.29, 39.29], [1.52, 2.72, 39.29], [1.52, 13.14, 38.73], [3.54, 4.37, 38.4], [3.54, 7.24, 37.85], [3.54, 14.8, 37.85], [3.54, 10.09, 37.28], [1.52, 1.32, 36.96], [1.51, 4.19, 36.4], [1.52, 11.75, 36.4], [1.52, 7.04, 35.84], [3.54, 13.4, 35.51], [3.54, 1.14, 34.96], [3.54, 8.7, 34.95], [3.54, 3.99, 34.39], [1.52, 10.35, 34.07], [1.51, 13.22, 33.51], [1.52, 5.65, 33.51], [1.52, 0.94, 32.94], [3.54, 7.3, 32.62], [3.66, 10.24, 32.1], [3.56, 2.63, 32.1], [3.62, 13.17, 31.44], [1.58, 4.25, 31.22], [1.35, 7.26, 30.68], [1.59, 14.78, 30.53], [1.74, 10.02, 30.21], [3.57, 1.31, 29.7], [3.7, 4.01, 29.2], [3.69, 11.66, 29.22], [4.01, 6.48, 28.44], [1.6, 13.35, 28.19], [0.34, 0.06, 26.39], [2.0, 8.36, 27.87], [3.99, 10.0, 27.31]], "relaxed_positions_A": [[4.05, 3.94, 7.25], [0.0, 13.35, 8.13], [2.02, 3.0, 8.0], [4.05, 0.51, 8.4], [2.02, 12.59, 9.04], [0.0, 10.13, 9.03], [0.0, 7.53, 9.54], [2.03, 14.96, 9.3], [2.03, 9.24, 10.43], [4.05, 1.5, 10.48], [2.03, 6.32, 10.5], [4.05, 3.9, 10.69], [2.02, 0.78, 11.52], [0.0, 13.4, 11.47], [4.05, 10.76, 11.63], [2.03, 3.13, 11.66], [2.02, 12.34, 12.88], [0.0, 4.78, 12.85], [2.03, 9.69, 13.05], [0.0, 7.15, 13.08], [2.03, 4.06, 13.85], [0.0, 1.52, 13.88], [0.0, 13.98, 14.07], [2.03, 6.42, 14.07], [2.03, 0.48, 15.27], [0.0, 8.05, 15.27], [2.03, 12.95, 15.46], [0.0, 10.41, 15.49], [2.03, 7.31, 16.26], [0.0, 4.77, 16.29], [0.0, 2.11, 16.48], [2.03, 9.67, 16.48], [2.03, 3.74, 17.68], [0.0, 11.3, 17.68], [2.03, 1.07, 17.87], [0.0, 13.66, 17.9], [2.03, 10.57, 18.67], [0.0, 8.03, 18.7], [0.0, 5.36, 18.89], [2.03, 12.93, 18.89], [2.03, 6.99, 20.1], [0.0, 14.56, 20.1], [2.03, 4.33, 20.29], [0.0, 1.79, 20.31], [2.03, 13.81, 21.09], [0.01, 11.31, 20.96], [0.01, 8.69, 21.27], [2.02, 1.04, 21.33], [2.05, 10.48, 22.28], [-0.0, 2.66, 22.54], [2.03, 7.54, 22.63], [0.0, 5.02, 22.71], [2.02, 1.92, 23.55], [3.85, 14.58, 23.87], [0.15, 12.1, 23.85], [2.04, 4.32, 23.76], [2.3, 13.26, 25.63], [-0.0, 6.04, 24.89], [2.06, 10.76, 24.72], [4.04, 8.45, 24.79], [2.02, 5.33, 25.87], [0.26, 2.68, 26.14], [2.0, 7.76, 26.03], [2.18, 2.01, 27.56], [3.55, 4.39, 48.76], [1.53, 13.7, 47.65], [1.52, 5.8, 47.76], [1.52, 1.18, 47.44], [3.54, 7.63, 47.18], [3.55, 10.06, 46.28], [3.55, 2.82, 46.66], [3.56, 13.03, 46.07], [1.52, 4.4, 45.56], [1.51, 7.38, 45.15], [1.52, 14.98, 45.08], [1.53, 10.23, 44.45], [3.55, 1.38, 44.23], [3.55, 4.31, 43.62], [3.55, 11.86, 43.61], [3.55, 7.16, 43.08], [1.52, 13.53, 42.76], [1.52, 1.26, 42.2], [1.52, 8.82, 42.2], [1.52, 4.11, 41.63], [3.55, 10.47, 41.31], [3.55, 13.34, 40.75], [3.55, 5.77, 40.75], [3.55, 1.06, 40.19], [1.52, 7.42, 39.86], [1.52, 10.29, 39.31], [1.52, 2.72, 39.3], [1.52, 13.14, 38.74], [3.55, 4.37, 38.42], [3.55, 7.24, 37.86], [3.55, 14.8, 37.86], [3.55, 10.09, 37.3], [1.52, 1.32, 36.97], [1.52, 4.19, 36.41], [1.52, 11.75, 36.41], [1.52, 7.04, 35.85], [3.55, 13.4, 35.53], [3.55, 1.14, 34.97], [3.55, 8.7, 34.97], [3.55, 3.99, 34.4], [1.52, 10.35, 34.08], [1.52, 13.22, 33.52], [1.52, 5.65, 33.52], [1.52, 0.94, 32.96], [3.55, 7.3, 32.63], [3.68, 10.23, 32.11], [3.57, 2.63, 32.11], [3.61, 13.18, 31.47], [1.58, 4.25, 31.22], [1.38, 7.24, 30.65], [1.58, 14.78, 30.56], [1.75, 10.03, 30.24], [3.56, 1.31, 29.71], [3.76, 3.98, 29.16], [3.7, 11.65, 29.26], [3.97, 6.49, 28.46], [1.61, 13.35, 28.21], [0.33, 0.04, 26.39], [1.99, 8.39, 27.88], [3.98, 10.02, 27.31]], "largest_force_eV_per_A": 0.064}, "notes_on_the_results": {"warnings": ["AgScSe₂'s bare levels, and so the dipole, are those of its partly filled plane, and may be far from a real surface's. So may the line-up, where the crystals hardly bond.", "The joined cell has rearranged, moving an atom of Ag in AgScSe₂ by 2.0 Å, and another search could end elsewhere.", "The crystals have begun to react or mix, and the values include that. These atoms have lost at least half of their shortest bonds to their own crystal, and are bonded to the other: 1 Ag of AgScSe₂ (from Se to S).", "Alone, the slab of AgScSe₂ has rearranged, moving an atom of Ag by 2.5 Å. Its bare levels are that slab's, and the work is measured against it."]}, "run_times": ["structure search with the learned potential PET-MAD and D3 (124 atoms): 486 s on 16 vCPUs (AMD EPYC).", "r²SCAN+rVV10 potentials and edges of a bulk crystal in our DFT code, 2 runs (4 to 8 atoms): 3 to 13 s each on 16 vCPUs (AMD EPYC, Intel Xeon).", "HSE06 band edges of a bulk crystal in our DFT code, 2 runs (4 to 8 atoms): 14 to 17 s each on 16 vCPUs (AMD EPYC, Intel Xeon).", "r²SCAN+rVV10 relaxation of a slab in our DFT code, 5 runs (60 to 124 atoms): 56 to 672 s each on 16 vCPUs (AMD EPYC, Intel Xeon).", "r²SCAN+rVV10 single point of a slab in our DFT code, 5 runs (60 to 124 atoms): 102 to 289 s each on 16 vCPUs (Intel Xeon)."]}